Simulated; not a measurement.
{"series": "The 180° wall on (21-30), an IDB* with a kink every 2½ cells, whose step moves those kinks, in bulk MgSe that is strained across its polar axis", "what_changes": "the biaxial strain", "about": "These values are gathered from the members' own records, and the series may have further members that aren't given here. A pair of members is compared in the methods that have both. The methods disagree on it if two put it in opposite orders, each by more than any stated margin, and it's otherwise too close to tell if one is within that margin. Signs are counted likewise. A percentage is null where the mean size is within the margin. Agreement between methods doesn't show that they're right.", "quantities": [{"quantity": "the wall's energy, in mJ/m²", "methods_and_checks": ["Plane-wave PAW DFT at 0 K in the DFT code. r²SCAN+rVV10, r²SCAN and PBEsol each have their own structures, and the LDA and HSE06 are single points on the first's, scaled to their own lattices. No directly measured wall energy was found to check these against."], "members": [{"member": "−3%", "r²SCAN+rVV10": 122.9, "r²SCAN": 111.0, "PBEsol": 107.5, "LDA": 119.9, "HSE06": 102.7}, {"member": "0%", "r²SCAN+rVV10": 95.1, "r²SCAN": 86.0, "PBEsol": 83.7, "LDA": 93.6, "HSE06": 80.0}, {"member": "+3%", "r²SCAN+rVV10": 69.6, "r²SCAN": 63.6, "PBEsol": 60.7, "LDA": 68.2, "HSE06": 59.5}], "agreement": {"margin": 2.0, "all methods": {"on_each_member's_sign": {"agree": 3, "disagree": 0}, "on_each_pair's_order": {"agree": 3, "disagree": 0}}, "r²SCAN against r²SCAN+rVV10": {"on_each_member's_sign": {"agree": 3, "disagree": 0}, "on_each_pair's_order": {"agree": 3, "disagree": 0}, "mean_difference": -9.0, "mean_absolute_difference_as_percent_of_the_mean_size": 9.4, "mean_absolute_difference_in_changes_between_members_as_percent_of_their_mean_size": 11.1}, "PBEsol against r²SCAN+rVV10": {"on_each_member's_sign": {"agree": 3, "disagree": 0}, "on_each_pair's_order": {"agree": 3, "disagree": 0}, "mean_difference": -11.9, "mean_absolute_difference_as_percent_of_the_mean_size": 12.4, "mean_absolute_difference_in_changes_between_members_as_percent_of_their_mean_size": 12.2}, "LDA against r²SCAN+rVV10": {"on_each_member's_sign": {"agree": 3, "disagree": 0}, "on_each_pair's_order": {"agree": 3, "disagree": 0}, "mean_difference": -1.97, "mean_absolute_difference_as_percent_of_the_mean_size": 2.1, "mean_absolute_difference_in_changes_between_members_as_percent_of_their_mean_size": 3.0}, "HSE06 against r²SCAN+rVV10": {"on_each_member's_sign": {"agree": 3, "disagree": 0}, "on_each_pair's_order": {"agree": 3, "disagree": 0}, "mean_difference": -15.1, "mean_absolute_difference_as_percent_of_the_mean_size": 15.8, "mean_absolute_difference_in_changes_between_members_as_percent_of_their_mean_size": 18.9}}}, {"quantity": "the barrier to one step of the whole wall, in mJ/m²", "methods_and_checks": ["Plane-wave PAW DFT at 0 K in the DFT code. r²SCAN+rVV10, r²SCAN and PBEsol each have their own structures, and the LDA and HSE06 are single points on the first's, scaled to their own lattices. These barriers are for a periodic cell, and none has been checked against a measurement. In AlN eight defects' effects on one changed by 100% of their mean size, on average, in a cell of twice the area."], "members": [{"member": "−3%", "r²SCAN+rVV10": 85.4, "r²SCAN": 84.3, "PBEsol": 78.4, "LDA": 83.8, "HSE06": 81.8}, {"member": "0%", "r²SCAN+rVV10": 63.3, "r²SCAN": 63.0, "PBEsol": 57.1, "LDA": 61.0, "HSE06": 61.3}, {"member": "+3%", "r²SCAN+rVV10": 44.0, "r²SCAN": 45.0, "PBEsol": 37.4, "LDA": 39.7, "HSE06": 43.6}], "agreement": {"margin": 2.0, "all methods": {"on_each_member's_sign": {"agree": 3, "disagree": 0}, "on_each_pair's_order": {"agree": 3, "disagree": 0}}, "r²SCAN against r²SCAN+rVV10": {"on_each_member's_sign": {"agree": 3, "disagree": 0}, "on_each_pair's_order": {"agree": 3, "disagree": 0}, "mean_difference": -0.133, "mean_absolute_difference_as_percent_of_the_mean_size": 1.2, "mean_absolute_difference_in_changes_between_members_as_percent_of_their_mean_size": 5.1}, "PBEsol against r²SCAN+rVV10": {"on_each_member's_sign": {"agree": 3, "disagree": 0}, "on_each_pair's_order": {"agree": 3, "disagree": 0}, "mean_difference": -6.6, "mean_absolute_difference_as_percent_of_the_mean_size": 10.3, "mean_absolute_difference_in_changes_between_members_as_percent_of_their_mean_size": 1.9}, "LDA against r²SCAN+rVV10": {"on_each_member's_sign": {"agree": 3, "disagree": 0}, "on_each_pair's_order": {"agree": 3, "disagree": 0}, "mean_difference": -2.73, "mean_absolute_difference_as_percent_of_the_mean_size": 4.3, "mean_absolute_difference_in_changes_between_members_as_percent_of_their_mean_size": 6.5}, "HSE06 against r²SCAN+rVV10": {"on_each_member's_sign": {"agree": 3, "disagree": 0}, "on_each_pair's_order": {"agree": 3, "disagree": 0}, "mean_difference": -2.0, "mean_absolute_difference_as_percent_of_the_mean_size": 3.1, "mean_absolute_difference_in_changes_between_members_as_percent_of_their_mean_size": 7.7}}}]}